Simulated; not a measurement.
{"series": "On amorphous HfO₂ with 6.7 F per nm², one Hf atom takes 2 of a neutral base", "what_changes": "the ligand", "about": "These values are gathered from the members' own records, and the series may have further members that aren't given here. A pair of members is compared in the methods that have both. The methods disagree on it if two put it in opposite orders, each by more than any stated margin, and it's otherwise too close to tell if one is within that margin. Signs are counted likewise. A percentage is null where the mean size is within the margin. Agreement between methods doesn't show that they're right.", "quantities": [{"quantity": "the energy to take up the last ligand, in eV", "methods_and_checks": ["A model of a step in thermal atomic layer etching. Materials and reagents are varied systematically, so this pair needn't be a known or workable etch. Each value is the energy of its equation's right side less the left, so a large positive one is a very unfavourable step. What isn't in square brackets is a gas. Each gas is the one written molecule, though some would condense or form dimers, as those of Al and Ga do strongly. Plane-wave PAW DFT, with no zero-point terms. Learned potentials proposed the structures, r²SCAN+rVV10 converged them, and any other method is a single point on those. RPBE has no dispersion term, so can put a state that dispersion binds, as it does a large adsorbed molecule, far too high. This sort of step hasn't been checked against measurements on surfaces. With two or more ligands on the atom, one search alone can miss a far lower form. "], "members": [{"member": "CO", "note": "[Hf with 1 CO] + CO → [Hf with 2 CO]. It starts from a rebuilt surface, 0.21 eV below the prepared one in r²SCAN+rVV10, in which the Hf atom has 5 F and 1 O as neighbours. An O and an F beside that atom have traded sites. With 1 CO, 1 of the surface's own O has changed site. That state's energy includes this, on which the methods can differ much. By a learned potential, the surface with 2 CO on its Hf atom is metastable by about 0.8 eV. The whole face can rebuild to a lower form. Its own record lists a doubt.", "r²SCAN+rVV10": 0.04, "HSE06-D3(BJ)": -0.08, "rev-vdW-DF2": -0.14, "RPBE": -0.71, "ωB97M-V": 0.15}, {"member": "NH₃", "note": "[Hf with 1 NH₃] + NH₃ → [Hf with 2 NH₃]. It starts from a rebuilt surface, 0.21 eV below the prepared one in r²SCAN+rVV10, in which the Hf atom has 5 F and 1 O as neighbours. An O and an F beside that atom have traded sites. With 1 NH₃, 1 of the surface's own O has changed site. That state's energy includes this, on which the methods can differ much. With 2 NH₃, 1 of the surface's own O has changed site. That state's energy includes this, on which the methods can differ much. By a learned potential, the surface with 2 NH₃ on its Hf atom is metastable by about 0.6 eV. The whole face can rebuild to a lower form. Its own record lists a doubt.", "r²SCAN+rVV10": -0.67, "HSE06-D3(BJ)": -0.77, "rev-vdW-DF2": -0.75, "RPBE": -0.91, "ωB97M-V": -0.64}, {"member": "PMe₃", "note": "[Hf with 1 PMe₃] + PMe₃ → [Hf with 2 PMe₃]. It starts from a rebuilt surface, 0.21 eV below the prepared one in r²SCAN+rVV10, in which the Hf atom has 5 F and 1 O as neighbours. An O and an F beside that atom have traded sites. With 1 PMe₃, 1 of the surface's own O has changed site. That state's energy includes this, on which the methods can differ much. PMe₃ is trimethylphosphine. By a learned potential, the surface with 2 PMe₃ on its Hf atom is metastable by about 0.5 eV. The whole face can rebuild to a lower form. Its own record lists a doubt.", "r²SCAN+rVV10": -0.67, "HSE06-D3(BJ)": -0.92, "rev-vdW-DF2": -0.74, "RPBE": -0.42, "ωB97M-V": -0.6}, {"member": "py", "note": "[Hf with 1 py] + pyridine → [Hf with 2 py]. It starts from a rebuilt surface, 0.21 eV below the prepared one in r²SCAN+rVV10, in which the Hf atom has 5 F and 1 O as neighbours. An O and an F beside that atom have traded sites. With 1 py, 1 of the surface's own O has changed site. That state's energy includes this, on which the methods can differ much. With 2 py, 1 of the surface's own O has changed site. That state's energy includes this, on which the methods can differ much. py is pyridine. By a learned potential, the surface with 2 py on its Hf atom is metastable by about 0.3 eV. The whole face can rebuild to a lower form. Its own record lists a doubt.", "r²SCAN+rVV10": -1.15, "HSE06-D3(BJ)": -1.2, "rev-vdW-DF2": -1.1, "RPBE": -0.54, "ωB97M-V": -1.09}], "agreement": {"margin": 0.03, "all methods but RPBE": {"on_each_member's_sign": {"agree": 3, "disagree": 1}, "on_each_pair's_order": {"agree": 5, "disagree": 1}}, "all methods": {"on_each_member's_sign": {"agree": 3, "disagree": 1}, "on_each_pair's_order": {"agree": 2, "disagree": 4}}, "HSE06-D3(BJ) against r²SCAN+rVV10": {"on_each_member's_sign": {"agree": 3, "disagree": 1}, "on_each_pair's_order": {"agree": 5, "disagree": 0, "too_close_to_tell": 1}, "mean_difference": -0.13, "mean_absolute_difference_as_percent_of_the_mean_size": 20.6, "mean_absolute_difference_in_changes_between_members_as_percent_of_their_mean_size": 17.4}, "rev-vdW-DF2 against r²SCAN+rVV10": {"on_each_member's_sign": {"agree": 3, "disagree": 1}, "on_each_pair's_order": {"agree": 5, "disagree": 0, "too_close_to_tell": 1}, "mean_difference": -0.07, "mean_absolute_difference_as_percent_of_the_mean_size": 15.0, "mean_absolute_difference_in_changes_between_members_as_percent_of_their_mean_size": 19.6}, "ωB97M-V against r²SCAN+rVV10": {"on_each_member's_sign": {"agree": 4, "disagree": 0}, "on_each_pair's_order": {"agree": 5, "disagree": 0, "too_close_to_tell": 1}, "mean_difference": 0.0675, "mean_absolute_difference_as_percent_of_the_mean_size": 10.7, "mean_absolute_difference_in_changes_between_members_as_percent_of_their_mean_size": 7.0}, "RPBE against r²SCAN+rVV10": {"on_each_member's_sign": {"agree": 3, "disagree": 1}, "on_each_pair's_order": {"agree": 2, "disagree": 3, "too_close_to_tell": 1}, "mean_difference": -0.0325, "mean_absolute_difference_as_percent_of_the_mean_size": 73.1, "mean_absolute_difference_in_changes_between_members_as_percent_of_their_mean_size": 128.0}}}, {"quantity": "the energy for the atom to leave with its ligands, in eV", "methods_and_checks": ["A model of a step in thermal atomic layer etching. Materials and reagents are varied systematically, so this pair needn't be a known or workable etch. Each value is the energy of its equation's right side less the left, so a large positive one is a very unfavourable step. What isn't in square brackets is a gas. Each gas is the one written molecule, though some would condense or form dimers, as those of Al and Ga do strongly. Plane-wave PAW DFT, with no zero-point terms. Learned potentials proposed the structures, r²SCAN+rVV10 converged them, and any other method is a single point on those. RPBE has no dispersion term, so can put a state that dispersion binds, as it does a large adsorbed molecule, far too high. This sort of step hasn't been checked against measurements on surfaces. With two or more ligands on the atom, one search alone can miss a far lower form. "], "members": [{"member": "CO", "note": "[Hf with 2 CO] → [vacancy] + HfF₄(CO)₂. It starts from a rebuilt surface, 0.21 eV below the prepared one in r²SCAN+rVV10, in which the Hf atom has 5 F and 1 O as neighbours. An O and an F beside that atom have traded sites. Around the vacancy, 1 of the surface's own O has changed site. That state's energy includes this, on which the methods can differ much. By a learned potential, the surface with 2 CO on its Hf atom is metastable by about 0.8 eV. The whole face can rebuild to a lower form. Its own record lists a doubt.", "r²SCAN+rVV10": 4.04, "HSE06-D3(BJ)": 3.85, "rev-vdW-DF2": 3.24, "RPBE": 1.53, "ωB97M-V": 4.12}, {"member": "NH₃", "note": "[Hf with 2 NH₃] → [vacancy] + HfF₄(NH₃)₂. It starts from a rebuilt surface, 0.21 eV below the prepared one in r²SCAN+rVV10, in which the Hf atom has 5 F and 1 O as neighbours. An O and an F beside that atom have traded sites. With 2 NH₃, 1 of the surface's own O has changed site. That state's energy includes this, on which the methods can differ much. Around the vacancy, 1 of the surface's own O has changed site. That state's energy includes this, on which the methods can differ much. By a learned potential, the surface with 2 NH₃ on its Hf atom is metastable by about 0.6 eV. The whole face can rebuild to a lower form. Its own record lists a doubt.", "r²SCAN+rVV10": 4.45, "HSE06-D3(BJ)": 4.29, "rev-vdW-DF2": 3.61, "RPBE": 1.55, "ωB97M-V": 4.57}, {"member": "PMe₃", "note": "[Hf with 2 PMe₃] → [vacancy] + HfF₄(PMe₃)₂. It starts from a rebuilt surface, 0.21 eV below the prepared one in r²SCAN+rVV10, in which the Hf atom has 5 F and 1 O as neighbours. An O and an F beside that atom have traded sites. Around the vacancy, 1 of the surface's own O has changed site. That state's energy includes this, on which the methods can differ much. By a learned potential, the surface with 2 PMe₃ on its Hf atom is metastable by about 0.5 eV. The whole face can rebuild to a lower form. Its own record lists a doubt.", "r²SCAN+rVV10": 4.59, "HSE06-D3(BJ)": 4.57, "rev-vdW-DF2": 3.71, "RPBE": 1.21, "ωB97M-V": 4.77}, {"member": "py", "note": "[Hf with 2 py] → [vacancy] + HfF₄(py)₂. It starts from a rebuilt surface, 0.21 eV below the prepared one in r²SCAN+rVV10, in which the Hf atom has 5 F and 1 O as neighbours. An O and an F beside that atom have traded sites. With 2 py, 1 of the surface's own O has changed site. That state's energy includes this, on which the methods can differ much. Around the vacancy, 1 of the surface's own O has changed site. That state's energy includes this, on which the methods can differ much. By a learned potential, the surface with 2 py on its Hf atom is metastable by about 0.3 eV. The whole face can rebuild to a lower form. Its own record lists a doubt.", "r²SCAN+rVV10": 4.55, "HSE06-D3(BJ)": 4.35, "rev-vdW-DF2": 3.57, "RPBE": 0.98, "ωB97M-V": 4.69}], "agreement": {"margin": 0.03, "all methods but RPBE": {"on_each_member's_sign": {"agree": 4, "disagree": 0}, "on_each_pair's_order": {"agree": 5, "disagree": 1}}, "all methods": {"on_each_member's_sign": {"agree": 4, "disagree": 0}, "on_each_pair's_order": {"agree": 1, "disagree": 4, "too_close_to_tell": 1}}, "HSE06-D3(BJ) against r²SCAN+rVV10": {"on_each_member's_sign": {"agree": 4, "disagree": 0}, "on_each_pair's_order": {"agree": 6, "disagree": 0}, "mean_difference": -0.142, "mean_absolute_difference_as_percent_of_the_mean_size": 3.2, "mean_absolute_difference_in_changes_between_members_as_percent_of_their_mean_size": 32.6}, "rev-vdW-DF2 against r²SCAN+rVV10": {"on_each_member's_sign": {"agree": 4, "disagree": 0}, "on_each_pair's_order": {"agree": 5, "disagree": 1}, "mean_difference": -0.875, "mean_absolute_difference_as_percent_of_the_mean_size": 19.9, "mean_absolute_difference_in_changes_between_members_as_percent_of_their_mean_size": 33.1}, "ωB97M-V against r²SCAN+rVV10": {"on_each_member's_sign": {"agree": 4, "disagree": 0}, "on_each_pair's_order": {"agree": 6, "disagree": 0}, "mean_difference": 0.13, "mean_absolute_difference_as_percent_of_the_mean_size": 2.9, "mean_absolute_difference_in_changes_between_members_as_percent_of_their_mean_size": 18.3}, "RPBE against r²SCAN+rVV10": {"on_each_member's_sign": {"agree": 4, "disagree": 0}, "on_each_pair's_order": {"agree": 1, "disagree": 4, "too_close_to_tell": 1}, "mean_difference": -3.09, "mean_absolute_difference_as_percent_of_the_mean_size": 70.1, "mean_absolute_difference_in_changes_between_members_as_percent_of_their_mean_size": 209.1}}}, {"quantity": "the energy of the whole removal from this site, in eV", "methods_and_checks": ["A model of a step in thermal atomic layer etching. Materials and reagents are varied systematically, so this pair needn't be a known or workable etch. Each value is the energy of its equation's right side less the left, so a large positive one is a very unfavourable step. What isn't in square brackets is a gas. Each gas is the one written molecule, though some would condense or form dimers, as those of Al and Ga do strongly. Plane-wave PAW DFT, with no zero-point terms. Learned potentials proposed the structures, r²SCAN+rVV10 converged them, and any other method is a single point on those. RPBE has no dispersion term, so can put a state that dispersion binds, as it does a large adsorbed molecule, far too high. This sort of step hasn't been checked against measurements on surfaces. With two or more ligands on the atom, one search alone can miss a far lower form. "], "members": [{"member": "CO", "note": "[surface] + 2 CO → [vacancy] + HfF₄(CO)₂. It starts from a rebuilt surface, 0.21 eV below the prepared one in r²SCAN+rVV10, in which the Hf atom has 5 F and 1 O as neighbours. An O and an F beside that atom have traded sites. Around the vacancy, 1 of the surface's own O has changed site. That state's energy includes this, on which the methods can differ much. The whole face can rebuild to a lower form. Its own record lists a doubt.", "r²SCAN+rVV10": 3.87, "HSE06-D3(BJ)": 3.72, "rev-vdW-DF2": 3.13, "RPBE": 1.82, "ωB97M-V": 4.1}, {"member": "NH₃", "note": "[surface] + 2 NH₃ → [vacancy] + HfF₄(NH₃)₂. It starts from a rebuilt surface, 0.21 eV below the prepared one in r²SCAN+rVV10, in which the Hf atom has 5 F and 1 O as neighbours. An O and an F beside that atom have traded sites. Around the vacancy, 1 of the surface's own O has changed site. That state's energy includes this, on which the methods can differ much. The whole face can rebuild to a lower form. Its own record lists a doubt.", "r²SCAN+rVV10": 2.49, "HSE06-D3(BJ)": 2.37, "rev-vdW-DF2": 1.85, "RPBE": 0.73, "ωB97M-V": 2.64}, {"member": "PMe₃", "note": "[surface] + 2 PMe₃ → [vacancy] + HfF₄(PMe₃)₂. It starts from a rebuilt surface, 0.21 eV below the prepared one in r²SCAN+rVV10, in which the Hf atom has 5 F and 1 O as neighbours. An O and an F beside that atom have traded sites. Around the vacancy, 1 of the surface's own O has changed site. That state's energy includes this, on which the methods can differ much. The whole face can rebuild to a lower form. Its own record lists a doubt.", "r²SCAN+rVV10": 2.75, "HSE06-D3(BJ)": 2.53, "rev-vdW-DF2": 2.13, "RPBE": 1.21, "ωB97M-V": 2.97}, {"member": "py", "note": "[surface] + 2 pyridine → [vacancy] + HfF₄(py)₂. It starts from a rebuilt surface, 0.21 eV below the prepared one in r²SCAN+rVV10, in which the Hf atom has 5 F and 1 O as neighbours. An O and an F beside that atom have traded sites. Around the vacancy, 1 of the surface's own O has changed site. That state's energy includes this, on which the methods can differ much. The whole face can rebuild to a lower form. Its own record lists a doubt.", "r²SCAN+rVV10": 2.25, "HSE06-D3(BJ)": 2.15, "rev-vdW-DF2": 1.63, "RPBE": 0.8, "ωB97M-V": 2.38}], "agreement": {"margin": 0.03, "all methods but RPBE": {"on_each_member's_sign": {"agree": 4, "disagree": 0}, "on_each_pair's_order": {"agree": 6, "disagree": 0}}, "all methods": {"on_each_member's_sign": {"agree": 4, "disagree": 0}, "on_each_pair's_order": {"agree": 5, "disagree": 1}}, "HSE06-D3(BJ) against r²SCAN+rVV10": {"on_each_member's_sign": {"agree": 4, "disagree": 0}, "on_each_pair's_order": {"agree": 6, "disagree": 0}, "mean_difference": -0.148, "mean_absolute_difference_as_percent_of_the_mean_size": 5.2, "mean_absolute_difference_in_changes_between_members_as_percent_of_their_mean_size": 7.6}, "rev-vdW-DF2 against r²SCAN+rVV10": {"on_each_member's_sign": {"agree": 4, "disagree": 0}, "on_each_pair's_order": {"agree": 6, "disagree": 0}, "mean_difference": -0.655, "mean_absolute_difference_as_percent_of_the_mean_size": 23.1, "mean_absolute_difference_in_changes_between_members_as_percent_of_their_mean_size": 7.4}, "ωB97M-V against r²SCAN+rVV10": {"on_each_member's_sign": {"agree": 4, "disagree": 0}, "on_each_pair's_order": {"agree": 6, "disagree": 0}, "mean_difference": 0.182, "mean_absolute_difference_as_percent_of_the_mean_size": 6.4, "mean_absolute_difference_in_changes_between_members_as_percent_of_their_mean_size": 7.2}, "RPBE against r²SCAN+rVV10": {"on_each_member's_sign": {"agree": 4, "disagree": 0}, "on_each_pair's_order": {"agree": 5, "disagree": 1}, "mean_difference": -1.7, "mean_absolute_difference_as_percent_of_the_mean_size": 59.9, "mean_absolute_difference_in_changes_between_members_as_percent_of_their_mean_size": 39.5}}}]}